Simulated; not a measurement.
{"series": "The (30-34) twin boundary in WC type crystals", "what_changes": "the crystal", "about": "These values are gathered from the members' own records, and the series may have further members that aren't given here. A pair of members is compared in the methods that have both. The methods disagree on it if two put it in opposite orders, each by more than any stated margin, and it's otherwise too close to tell if one is within that margin. Signs are counted likewise. A percentage is null where the mean size is within the margin. Agreement between methods doesn't show that they're right.", "quantities": [{"quantity": "the boundary's energy, in J/m²", "methods_and_checks": [{"for": ["MoP"], "about": "DFT at 0 K in the DFT code, on the lowest form that a search with potentials found, but for any that was set aside. r²SCAN relaxed it, and PBEsol and RPBE are single points, scaled to their own bulk volumes. The boundary has the crystal's own composition. The parted faces keep the boundary's repeat, with no larger reconstruction, and may keep part of the boundary. A larger repeat or a further search may find a weaker cut. Our energies of conducting compounds' boundaries have no lab check, as we found no usable measurement."}, {"for": ["TaN", "WC"], "about": "DFT at 0 K in the DFT code, on the lowest form that a search with potentials found, but for any that was set aside. r²SCAN relaxed it, and PBEsol and RPBE are single points, scaled to their own bulk volumes. The boundary has the crystal's own composition. The parted faces keep the boundary's repeat, or a small multiple of it, with no larger reconstruction, and may keep part of the boundary. A larger repeat or a further search may find a weaker cut. Our energies of conducting compounds' boundaries have no lab check, as we found no usable measurement."}], "members": [{"member": "MoP", "r²SCAN": 1.488, "PBEsol": 1.448, "RPBE": 1.314}, {"member": "TaN", "note": "Few or none of the search's random starts led straight to this form, so a lower one may well exist. On average its cut runs about 2 Å to one side of the boundary's plane, so one face may keep most or all of the boundary. ", "r²SCAN": 2.618, "PBEsol": 2.594, "RPBE": 2.218}, {"member": "WC", "note": "Few or none of the search's random starts led straight to this form, so a lower one may well exist.", "r²SCAN": 3.455, "PBEsol": 3.486, "RPBE": 3.172}], "agreement": {"margin": 0.02, "all methods": {"on_each_member's_sign": {"agree": 3, "disagree": 0}, "on_each_pair's_order": {"agree": 3, "disagree": 0}}, "PBEsol against r²SCAN": {"on_each_member's_sign": {"agree": 3, "disagree": 0}, "on_each_pair's_order": {"agree": 3, "disagree": 0}, "mean_difference": -0.011, "mean_absolute_difference_as_percent_of_the_mean_size": 1.3, "mean_absolute_difference_in_changes_between_members_as_percent_of_their_mean_size": 3.6}, "RPBE against r²SCAN": {"on_each_member's_sign": {"agree": 3, "disagree": 0}, "on_each_pair's_order": {"agree": 3, "disagree": 0}, "mean_difference": -0.286, "mean_absolute_difference_as_percent_of_the_mean_size": 11.3, "mean_absolute_difference_in_changes_between_members_as_percent_of_their_mean_size": 11.5}}}, {"quantity": "the work of separation, in J/m²", "methods_and_checks": [{"for": ["MoP"], "about": "DFT at 0 K in the DFT code, on the lowest form that a search with potentials found, but for any that was set aside. r²SCAN relaxed it, and PBEsol and RPBE are single points, scaled to their own bulk volumes. The boundary has the crystal's own composition. The parted faces keep the boundary's repeat, with no larger reconstruction, and may keep part of the boundary. A larger repeat or a further search may find a weaker cut. Our energies of conducting compounds' boundaries have no lab check, as we found no usable measurement."}, {"for": ["TaN", "WC"], "about": "DFT at 0 K in the DFT code, on the lowest form that a search with potentials found, but for any that was set aside. r²SCAN relaxed it, and PBEsol and RPBE are single points, scaled to their own bulk volumes. The boundary has the crystal's own composition. The parted faces keep the boundary's repeat, or a small multiple of it, with no larger reconstruction, and may keep part of the boundary. A larger repeat or a further search may find a weaker cut. Our energies of conducting compounds' boundaries have no lab check, as we found no usable measurement."}], "members": [{"member": "MoP", "r²SCAN": 3.16, "PBEsol": 3.58, "RPBE": 2.63}, {"member": "TaN", "note": "Few or none of the search's random starts led straight to this form, so a lower one may well exist. On average its cut runs about 2 Å to one side of the boundary's plane, so one face may keep most or all of the boundary. ", "r²SCAN": 4.56, "PBEsol": 4.79, "RPBE": 3.55}, {"member": "WC", "note": "Few or none of the search's random starts led straight to this form, so a lower one may well exist.", "r²SCAN": 4.93, "PBEsol": 5.34, "RPBE": 4.2}], "agreement": {"margin": 0.04, "all methods": {"on_each_member's_sign": {"agree": 3, "disagree": 0}, "on_each_pair's_order": {"agree": 3, "disagree": 0}}, "PBEsol against r²SCAN": {"on_each_member's_sign": {"agree": 3, "disagree": 0}, "on_each_pair's_order": {"agree": 3, "disagree": 0}, "mean_difference": 0.353, "mean_absolute_difference_as_percent_of_the_mean_size": 8.4, "mean_absolute_difference_in_changes_between_members_as_percent_of_their_mean_size": 10.7}, "RPBE against r²SCAN": {"on_each_member's_sign": {"agree": 3, "disagree": 0}, "on_each_pair's_order": {"agree": 3, "disagree": 0}, "mean_difference": -0.757, "mean_absolute_difference_as_percent_of_the_mean_size": 17.9, "mean_absolute_difference_in_changes_between_members_as_percent_of_their_mean_size": 27.1}}}, {"quantity": "the excess volume, in Å³/Å²", "methods_and_checks": [{"for": ["MoP"], "about": "DFT at 0 K in the DFT code, on the lowest form that a search with potentials found, but for any that was set aside. r²SCAN relaxed it, and PBEsol and RPBE are single points, scaled to their own bulk volumes. The boundary has the crystal's own composition. The parted faces keep the boundary's repeat, with no larger reconstruction, and may keep part of the boundary. A larger repeat or a further search may find a weaker cut. Our energies of conducting compounds' boundaries have no lab check, as we found no usable measurement."}, {"for": ["TaN", "WC"], "about": "DFT at 0 K in the DFT code, on the lowest form that a search with potentials found, but for any that was set aside. r²SCAN relaxed it, and PBEsol and RPBE are single points, scaled to their own bulk volumes. The boundary has the crystal's own composition. The parted faces keep the boundary's repeat, or a small multiple of it, with no larger reconstruction, and may keep part of the boundary. A larger repeat or a further search may find a weaker cut. Our energies of conducting compounds' boundaries have no lab check, as we found no usable measurement."}], "members": [{"member": "MoP", "r²SCAN": 0.18}, {"member": "TaN", "note": "Few or none of the search's random starts led straight to this form, so a lower one may well exist. On average its cut runs about 2 Å to one side of the boundary's plane, so one face may keep most or all of the boundary. ", "r²SCAN": 0.38}, {"member": "WC", "note": "Few or none of the search's random starts led straight to this form, so a lower one may well exist.", "r²SCAN": 0.28}]}]}